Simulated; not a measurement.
{"film": "amorphous In–Ga–Zn oxide (In:Ga:Zn = 1:3:6)", "defect": "an added H₂ molecule", "series": "H₂ molecules in amorphous In–Ga–Zn oxide (In:Ga:Zn = 1:3:6), from site to site", "method": "Plane-wave PAW DFT in our DFT code, at the one k-point (¼, ¼, ¼) and at the film's own fixed lattice. r²SCAN found the structures, with the middle of a smooth cutoff at 330 eV in the searches and then at 540 eV. HSE06, DD-PBE0 and HISS are single points at those structures, at 510 eV. DD-PBE0 has 1/ε∞ = 0.288 of exact exchange, by the film's calculated ε∞, and HISS is a double range-separated hybrid. An even number of electrons was relaxed without spin, and then tested for a lower magnetic state in r²SCAN, but in the hybrids only at saddles with a narrow gap. \"HSE06, relaxed\" is no single point, but has each structure converged again in HSE06. At each charge DFT relaxed starting structures about the site, and for a full shell that stayed there a learned potential proposed more. The lowest form at the site was taken, which needn't be the lowest in the cell. Where hops were searched, it then settled, step by step, into any lower minimum that it reaches with its electrons kept, either over less than 0.2 eV or, if that minimum is no hop away, by a way no higher than its lowest hop. Values are for the settled form unless they say otherwise. Only intact H₂ was searched, and a split pair may lie lower. Its turning is treated as a harmonic vibration, which is crude in a wide void. A hop moves an O or H by over 1.5 Å to another site, or changes what an H is bonded to. It keeps any trapped electrons at every minimum and saddle on its way, and in r²SCAN has a barrier back of at least 0.15 eV. Its barrier is r²SCAN's highest saddle over the start, with no zero-point energy or correction for images. Where it has several, those within 0.1 eV of that one were tested too, and some lower ones, as where its prefactor is large. Its rate adds the waiting time over any of them that lengthens the wait by a quarter or more in some method. An untested one may still be the slowest. A rate is along that one way, and counts no time in any minimum but the start. A hop's end may fall further. A single hop may be undone, so these aren't the activation energies of diffusion. Climbing-image nudged elastic bands (NEBs) ran towards the likeliest neighbouring minima. A saddle was sought at each hump, and any that converged was relaxed down both sides, until saddles, or NEBs with no hump, joined the two ends, or a few rounds had run. The lowest hops found are given, with each sort of end in turn. Rates are from harmonic transition-state theory with quantum modes and no thermal expansion, times Skodje and Truhlar's tunnelling factor for a parabolic barrier. A prefactor is one saddle's rate divided by exp(−barrier/kT), so it includes the zero-point energy, which the barrier leaves out. Every method's rate has r²SCAN's prefactor, in which any other mode within 15 cm⁻¹ of zero counts as 15. The modes are the whole cell's, at the lower cutoff. Structures and charges are r²SCAN's. In, Ga and Zn count as bonded to O within 2.65, 2.35 and 2.5 Å, and to H within 2.45, 2.2 and 2.25. A bond to O is broken or made if it passes that by 0.15 Å on both sides. Coordinates are in Å from the O, the vacant site, the H or the middle of two H.", "film's_making": "The film is modelled by 8 cubic, periodic and stoichiometric cells of 154 atoms, with no surface and no hydrogen of their own. A learned potential cooled each from a melt, at 10 K/ps from 1,900 to 700 K, at no pressure. r²SCAN relaxed the cells to zero pressure, though a cube keeps a shear stress of about 1 GPa, and aged them: it put a vacancy (neutral, and +2) or a proton at each O, or a hydride beside each metal atom, relaxed, undid that and relaxed again, and kept any form that was over 0.04 eV lower with no O–O or metal–metal bond. A wider search can still find lower ones. A sputtered or ALD film isn't made so, and its structure may differ.", "known_errors": "At 34 sites r²SCAN's search was repeated with twice the effort and another seed. Of their 50 lowest barriers, 37 stayed within 0.05 eV. The rest moved by a median of 24%, and three several-fold, mostly as the defect began in another form. At the full cutoff and with opposite finite differences, 12 hops' r²SCAN prefactors moved by 0.08 of a decade (root mean square; 20%), but the harmonic approximation itself wasn't tested. Converged again in cells eight times as large, in r²SCAN at the lower cutoff, 61 barriers moved by 0.10 eV (root mean square; 12% of their mean), and most where the defect rearranges the film widely. Nine more had saddles whose filled level lay over r²SCAN's conduction edge or within 0.3 eV of it, and at least four of those ionised. Even with their electrons kept at the defect, the nine fell by 25% on average (17% in HSE06 at those structures), and two by over 75%. At the same structures, 31 r²SCAN barriers differed in VASP by 0.05 eV (root mean square; 6%). Against the RPA at the same structures, 36 barriers of defects with H were on average 12% lower in r²SCAN, and 7 to 8% in HSE06 and DD-PBE0, while HISS's scattered by 12%. For 24 of bare vacancies, the root mean square difference was 5% in HSE06 and DD-PBE0, 10% in r²SCAN and 14% in HISS.", "lab_check": "We found no measured barrier or rate that is known to be this defect's, so these values are unchecked. Models of films' anneals and transistors' drift that were built on like calculations have missed their tests against measurements.", "cell": {"atoms": "In7 Ga21 Zn42 O84", "side_Å": 12.53, "film's_density_g/cm³": 5.44}, "site": "cell 3, site 89, an O that was chosen beside its cell's widest void", "charges": [{"charge": "0", "start": {"hydrogen_is": "H₂", "hydrogen": [{"nearest_O_Å": 2.595, "other_H_Å": 0.749, "Bader_charge_e": 0.0}, {"nearest_O_Å": 2.471, "other_H_Å": 0.749, "Bader_charge_e": -0.02}]}, "search": "33 relaxations at neighbouring places, 26 NEBs and 29 saddles", "hops": [{"hop": "from H₂ to one H on metal and a hydroxyl", "saddles_on_the_way": 1, "H_moves_Å": [1.22, 1.24], "film's_change": {"furthest_move": "Zn by 0.93 Å", "move_over_0.5_Å": "3 Zn and 3 O", "bonds_broken": "3 Zn–O", "bonds_made": "3 Zn–O"}, "saddle": {"its_unstable_mode_moves_most": "H", "hydrogen": [{"nearest_O_Å": 2.287, "its_metals": "Zn at 1.75 Å (3 O)", "other_H_Å": 0.943, "Bader_charge_e": -0.35}, {"nearest_O_Å": 1.345, "next_O_Å": 2.54, "between_those_O_Å": 2.69, "nearest_O's_metals": "Ga at 1.85 Å (4 O), Zn at 2.01 Å (4 O), Zn at 2.17 Å (4 O)", "its_metals": "Zn at 2.02 Å (3 O)", "other_H_Å": 0.943, "Bader_charge_e": 0.35}], "atoms_within_3.5_Å_of_the_moving_H_xyz": "H 0.00 0.00 0.00; H -0.32 0.79 -0.41; O 0.54 -1.10 0.54; Zn 0.05 0.21 -2.01; Zn 2.46 -0.19 0.10; O 1.86 -0.39 -1.68; Ga -0.40 -1.35 2.11; Zn 0.34 -2.48 -0.90; O -0.90 -1.52 -2.11; O 2.39 1.25 1.30; O -0.01 0.15 3.09; O -2.24 -1.58 1.97; Ga 1.76 0.60 2.88; O -3.44 -0.07 -0.14", "imaginary_wavenumber_cm⁻¹": 693}, "end": {"hydrogen_is": "one H on metal and a hydroxyl", "hydrogen": [{"nearest_O_Å": 2.716, "its_metals": "Zn at 1.69 Å (3 O), Zn at 1.76 Å (3 O)", "other_H_Å": 2.021, "Bader_charge_e": -0.44}, {"nearest_O_Å": 0.972, "next_O_Å": 2.65, "between_those_O_Å": 2.72, "nearest_O's_metals": "Ga at 1.89 Å (4 O), Zn at 2.08 Å (5 O)", "other_H_Å": 2.021, "Bader_charge_e": 0.57}]}, "end_over_the_start_eV": {"r²SCAN": 0.04, "HSE06": 0.01, "DD-PBE0": 0.03, "HISS": 0.11, "HSE06, relaxed": 0.01}, "barrier_eV": {"r²SCAN": 0.56, "HSE06": 0.61, "DD-PBE0": 0.64, "HISS": 0.73, "HSE06, relaxed": 0.61}, "barrier's_range_across_methods": {"eV": 0.17, "percent_of_their_mean": 26}, "zero-point_change_eV": 0.01, "rates": {"100 °C": {"prefactor_THz": 1.5, "log10_of_the_rate_per_second": {"r²SCAN": 4.6, "HSE06": 4.0, "DD-PBE0": 3.5, "HISS": 2.3, "HSE06, relaxed": 4.0}, "range_in_decades": 2.2, "H's_rate_over_D's": 2.0}, "250 °C": {"prefactor_THz": 0.97, "log10_of_the_rate_per_second": {"r²SCAN": 6.6, "HSE06": 6.1, "DD-PBE0": 5.8, "HISS": 5.0, "HSE06, relaxed": 6.2}, "range_in_decades": 1.6, "H's_rate_over_D's": 2.0}, "400 °C": {"prefactor_THz": 0.71, "log10_of_the_rate_per_second": {"r²SCAN": 7.6, "HSE06": 7.3, "DD-PBE0": 7.1, "HISS": 6.4, "HSE06, relaxed": 7.3}, "range_in_decades": 1.2, "H's_rate_over_D's": 1.9}}}, {"hop": "from H₂ to one H on metal and a hydroxyl", "saddles_on_the_way": 1, "H_moves_Å": [2.06, 1.19], "film's_change": {"furthest_move": "O by 0.94 Å", "move_over_0.5_Å": "2 O and 1 Zn", "bonds_broken": "1 Zn–O", "bonds_made": "1 Zn–O"}, "saddle": {"its_unstable_mode_moves_most": "H", "hydrogen": [{"nearest_O_Å": 1.327, "next_O_Å": 2.7, "between_those_O_Å": 2.89, "nearest_O's_metals": "Ga at 1.90 Å (4 O), Zn at 1.95 Å (4 O), Zn at 2.05 Å (4 O)", "other_H_Å": 0.942, "Bader_charge_e": 0.38}, {"nearest_O_Å": 2.265, "its_metals": "Zn at 1.78 Å (3 O)", "other_H_Å": 0.942, "Bader_charge_e": -0.38}], "atoms_within_3.5_Å_of_the_moving_H_xyz": "H 0.00 0.00 0.00; H -0.19 -0.67 -0.64; O 0.38 0.99 0.79; Zn -0.59 0.08 -2.20; Zn 2.27 0.53 0.73; Zn -0.69 2.41 -0.24; O 2.04 -1.35 1.13; O -1.68 1.50 -1.52; Ga -0.63 1.44 2.33; O -2.03 0.32 2.28; Zn 1.59 -2.75 -0.16; O 0.96 0.95 -3.06; O 3.10 1.19 -0.84; Ga 1.13 -1.97 2.64", "imaginary_wavenumber_cm⁻¹": 665}, "end": {"hydrogen_is": "one H on metal and a hydroxyl", "hydrogen": [{"nearest_O_Å": 0.976, "next_O_Å": 2.59, "between_those_O_Å": 2.85, "nearest_O's_metals": "Ga at 1.98 Å (4 O), Zn at 2.03 Å (4 O), Zn at 2.16 Å (4 O)", "other_H_Å": 1.99, "Bader_charge_e": 0.6}, {"nearest_O_Å": 2.704, "its_metals": "Zn at 1.76 Å (3 O), Zn at 1.76 Å (3 O)", "other_H_Å": 1.99, "Bader_charge_e": -0.46}]}, "end_over_the_start_eV": {"r²SCAN": 0.27, "HSE06": 0.21, "DD-PBE0": 0.2, "HISS": 0.24, "HSE06, relaxed": 0.19}, "barrier_eV": {"r²SCAN": 0.65, "HSE06": 0.66, "DD-PBE0": 0.68, "HISS": 0.75, "HSE06, relaxed": 0.65}, "barrier's_range_across_methods": {"eV": 0.11, "percent_of_their_mean": 16}, "zero-point_change_eV": 0.0, "rates": {"100 °C": {"prefactor_THz": 0.94, "log10_of_the_rate_per_second": {"r²SCAN": 3.2, "HSE06": 3.1, "DD-PBE0": 2.8, "HISS": 1.8, "HSE06, relaxed": 3.2}, "range_in_decades": 1.4, "H's_rate_over_D's": 2.2}, "250 °C": {"prefactor_THz": 0.54, "log10_of_the_rate_per_second": {"r²SCAN": 5.5, "HSE06": 5.4, "DD-PBE0": 5.2, "HISS": 4.5, "HSE06, relaxed": 5.4}, "range_in_decades": 1.0, "H's_rate_over_D's": 2.1}, "400 °C": {"prefactor_THz": 0.37, "log10_of_the_rate_per_second": {"r²SCAN": 6.7, "HSE06": 6.6, "DD-PBE0": 6.5, "HISS": 5.9, "HSE06, relaxed": 6.7}, "range_in_decades": 0.8, "H's_rate_over_D's": 1.9}}}, {"hop": "H₂ moves to another place", "saddles_on_the_way": 1, "H_moves_Å": [4.25, 4.54], "film's_change": {"furthest_move": "O by 0.76 Å", "move_over_0.5_Å": "1 O and 1 Zn", "bonds_broken": "1 Zn–O", "bonds_made": "1 Zn–O"}, "saddle": {"its_unstable_mode_moves_most": "H", "hydrogen": [{"nearest_O_Å": 1.994, "other_H_Å": 0.748, "Bader_charge_e": -0.02}, {"nearest_O_Å": 1.935, "other_H_Å": 0.748, "Bader_charge_e": -0.01}], "atoms_within_3.5_Å_of_the_moving_H_xyz": "H 0.00 0.00 0.00; H -0.32 0.18 -0.65; O 0.52 -1.15 1.46; Zn -1.42 -0.97 1.66; Zn 1.33 1.70 -1.17; O -2.33 0.45 0.81; Zn -1.30 1.97 0.88; O 0.40 0.61 -2.46; Ga 1.85 -1.80 0.43; O 0.33 2.67 0.24; O 1.01 -2.21 -1.19; Ga 0.95 -1.11 -2.75; O 3.32 -0.74 0.55", "imaginary_wavenumber_cm⁻¹": 136}, "end": {"hydrogen_is": "H₂", "hydrogen": [{"nearest_O_Å": 2.306, "other_H_Å": 0.744, "Bader_charge_e": 0.03}, {"nearest_O_Å": 2.356, "other_H_Å": 0.744, "Bader_charge_e": -0.06}]}, "end_over_the_start_eV": {"r²SCAN": 0.57, "HSE06": 0.6, "DD-PBE0": 0.61, "HISS": 0.66, "HSE06, relaxed": 0.6}, "barrier_eV": {"r²SCAN": 0.92, "HSE06": 0.92, "DD-PBE0": 0.92, "HISS": 0.98, "HSE06, relaxed": 0.92}, "barrier's_range_across_methods": {"eV": 0.06, "percent_of_their_mean": 7}, "zero-point_change_eV": 0.06, "rates": {"100 °C": {"prefactor_THz": 0.029, "log10_of_the_rate_per_second": {"r²SCAN": -1.9, "HSE06": -1.9, "DD-PBE0": -2.0, "HISS": -2.8, "HSE06, relaxed": -2.0}, "range_in_decades": 0.9, "H's_rate_over_D's": 0.9}, "250 °C": {"prefactor_THz": 0.035, "log10_of_the_rate_per_second": {"r²SCAN": 1.7, "HSE06": 1.7, "DD-PBE0": 1.7, "HISS": 1.1, "HSE06, relaxed": 1.7}, "range_in_decades": 0.6, "H's_rate_over_D's": 1.0}, "400 °C": {"prefactor_THz": 0.039, "log10_of_the_rate_per_second": {"r²SCAN": 3.7, "HSE06": 3.7, "DD-PBE0": 3.7, "HISS": 3.2, "HSE06, relaxed": 3.7}, "range_in_decades": 0.5, "H's_rate_over_D's": 1.1}}}]}], "note_on_the_runs": "A run of rough relaxations has up to four, with the time of all and the steps of the longest.", "run_times": ["rough r²SCAN relaxations of a search, in our DFT code, 9 runs (156 atoms): 117 to 497 s each on 8 vCPUs (AMD EPYC).", "rough r²SCAN bands, with their saddles and descents, in our DFT code, 26 runs (156 atoms): 82 to 1,976 s each on 8 vCPUs (AMD EPYC, Intel Xeon).", "r²SCAN saddle search and single point, in our DFT code, 3 runs (156 atoms): 217 to 268 s each on 8 vCPUs (AMD EPYC).", "single points in HSE06, DD-PBE0, HISS, with the search for lower states, in our DFT code, 6 runs (156 atoms): 34 to 41 s each on one H200.", "HSE06 saddle search and single point, in our DFT code, 3 runs (156 atoms): 23 to 29 s each on one H200.", "r²SCAN relaxation and single point, in our DFT code, 3 runs (156 atoms): 171 to 233 s each on 8 vCPUs (AMD EPYC).", "HSE06 relaxation and single point, in our DFT code, 3 runs (156 atoms): 20 to 26 s each on one H200.", "the whole cell's rough r²SCAN force constants, by finite differences, in our DFT code, 4 runs (156 atoms): 139 to 167 s each on one H200."]}